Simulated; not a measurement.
{"formula": "RbY6C2Br12", "space_group": "P-1", "property": "band gap", "method": {"name": "HSE06, without phonons or spin–orbit coupling", "program": "dft", "known_error": "We have no test on such magnets, and in our tests on 44 magnetic insulators of 3d metals HSE06 missed the measured gap by 0.7 eV on average."}, "notes": ["Whether the gap is direct is judged in the zone of the magnetic cell, which is twice as large as the crystal's primitive cell and folds its bands.", "The remaining notes are on the crystal's structure and ground state.", "r²SCAN+rVV10 can choose the wrong magnetic order, or give one to a crystal that really has none."], "values": {"band_gap_eV": 0.98, "gap_type": "indirect", "least_direct_gap_eV": 1.03}, "structure": {"cell": {"a": 8.703, "b": 8.743, "c": 9.238, "alpha": 70.18, "beta": 71.4, "gamma": 72.24}, "sites": [["Rb", "1a", 0, 0, 0], ["Y", "2i", 0.2199, 0.5956, 0.4771], ["Y", "2i", 0.3773, 0.5215, 0.8245], ["Y", "2i", 0.4686, 0.218, 0.5953], ["C", "2i", 0.4724, 0.506, 0.5794], ["Br", "2i", 0.055, 0.6491, 0.7836], ["Br", "2i", 0.1327, 0.281, 0.572], ["Br", "2i", 0.2153, 0.9318, 0.3541], ["Br", "2i", 0.2815, 0.5903, 0.1398], ["Br", "2i", 0.3375, 0.1926, 0.9268], ["Br", "2i", 0.4258, 0.8637, 0.7101]], "relaxed_in": "r²SCAN+rVV10", "starting_structure": "a guess, made by putting other elements into another crystal's structure, and relaxing or resizing it with learned potentials"}, "ground_state": {"method": "r²SCAN+rVV10", "program": "dft", "energy_above_hull_meV_per_atom": 0, "band_gap_eV": 0.6, "magnetic_order": "antiferromagnetic"}, "notes_on_the_results": {"notes": ["The remaining notes are on the crystal's structure and ground state.", "Each spin is spread over several atoms or lies between them. The spin density's absolute value adds up to 1.12 μB per formula unit, and the moments within atomic spheres, without their signs, to 0.38. The state that counts as parallel spins has a net moment of 1.00 μB per formula unit."]}, "run_times": {"this_property": ["HSE06 single point with band energies (42 atoms, 4 k-points, bands at 6 k-points, spin-polarised): 3.5 min on 32 vCPUs (Intel Xeon)."]}}